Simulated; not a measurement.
{"material": "amorphous Si₆₉La₂₅Sr₆ oxynitride with 34% N", "family": "silicate, aluminate and oxynitride glasses", "design": {"Al": 0, "Mg": 0, "Sr": 6, "La": 25, "Y": 0, "Sc": 0, "Ta": 0, "Ti": 0, "nitrogen": 34}, "nominal_atomic_percent": {"Si": 27.05, "La": 9.8, "Sr": 2.35, "O": 40.13, "N": 20.67}, "method": "One small cell of this glass, which a learned potential quenched from the melt. r²SCAN in the DFT code relaxed the atoms without spin, in a cell whose volume the potential had set, and HSE06 was run on the result. A gap lies between a cell's highest filled and lowest empty levels at Γ, so tail and defect states count. The formation energy is from the elements' crystals and O₂ and N₂ molecules, with no correction. The quench is many orders of magnitude faster than any real melt's, and the glass has no hydrogen or pores, so a deposited film may be denser or lighter. This composition may crystallise, unmix or lose nitrogen when it is really melted.", "check_against_measurements": "None of these values has been checked against measurements.", "atoms_in_the_cell": {"La": 7, "N": 17, "O": 31, "Si": 22, "Sr": 2}, "shows_crystalline_order": false, "formation_energy_ev_per_atom": -2.407, "r2scan_gap_ev": 3.06, "hse06_gap_ev": 4.124, "relaxation": {"converged": true, "steps": 9, "energy_change_ev": -0.17, "largest_force_left_ev_per_angstrom": 0.053}, "structure_from_the_learned_potential": {"cubic_cell_side_angstrom": 10.311, "positions_angstrom": {"La": [[5.754, 6.66, 4.717], [0.831, 9.535, 9.417], [8.026, 9.909, 6.345], [1.093, 3.109, 0.793], [6.692, 3.993, 7.584], [3.902, 6.412, 9.326], [8.787, 4.932, 3.377]], "N": [[7.394, 2.843, 3.957], [2.708, 3.599, 4.352], [10.197, 3.695, 4.947], [1.29, 6.178, 4.882], [7.364, 4.993, 1.282], [7.726, 2.763, 9.606], [10.23, 7.394, 0.012], [1.092, 9.188, 4.34], [0.808, 9.382, 1.547], [5.29, 3.95, 5.516], [2.074, 0.954, 3.481], [9.736, 4.578, 10.271], [2.891, 4.881, 6.825], [4.924, 6.857, 1.387], [3.242, 0.404, 8.718], [5.104, 8.507, 8.645], [7.799, 7.903, 7.596]], "O": [[0.71, 3.333, 7.493], [7.948, 5.781, 5.767], [9.586, 1.085, 3.605], [8.922, 2.834, 1.759], [7.358, 0.688, 2.235], [5.96, 8.788, 2.837], [0.038, 1.655, 9.574], [0.788, 4.574, 2.689], [4.987, 4.541, 0.146], [9.651, 5.988, 7.904], [8.398, 8.663, 1.613], [5.842, 8.632, 6.09], [3.172, 2.6, 1.668], [5.45, 4.636, 2.97], [5.229, 2.324, 8.372], [3.726, 7.06, 5.264], [8.035, 9.256, 4.192], [5.643, 6.227, 7.445], [2.836, 8.427, 9.968], [10.009, 7.249, 3.014], [4.757, 2.064, 3.583], [8.642, 0.195, 8.503], [2.785, 3.126, 8.938], [2.183, 7.555, 7.251], [3.374, 8.841, 2.696], [3.367, 2.189, 6.559], [4.787, 9.738, 0.692], [1.541, 5.362, 9.138], [9.682, 7.777, 5.802], [8.765, 2.384, 7.154], [0.382, 1.137, 5.918]], "Si": [[3.646, 3.653, 5.793], [10.226, 5.946, 9.478], [7.476, 9.412, 2.709], [10.166, 2.72, 6.274], [8.878, 1.764, 8.846], [4.053, 9.439, 9.502], [2.482, 6.457, 6.118], [0.631, 0.597, 4.38], [8.314, 3.877, 0.448], [8.753, 6.799, 6.799], [5.706, 5.329, 1.392], [6.126, 7.823, 7.551], [0.382, 7.612, 4.502], [1.232, 4.5, 4.252], [3.139, 2.307, 3.253], [1.928, 9.591, 2.783], [4.713, 8.464, 1.798], [9.961, 8.111, 1.529], [5.788, 3.313, 4.008], [1.918, 4.2, 8.039], [8.288, 1.857, 2.948], [3.688, 1.925, 8.17]], "Sr": [[5.406, 2.018, 0.582], [3.451, 9.447, 6.188]]}}, "structure_relaxed_by_dft": {"cubic_cell_side_angstrom": 10.311, "positions_angstrom": {"La": [[5.75, 6.652, 4.689], [0.797, 9.487, 9.364], [8.023, 9.895, 6.306], [1.074, 3.086, 0.775], [6.742, 4.036, 7.585], [3.88, 6.425, 9.353], [8.788, 4.934, 3.347]], "N": [[7.371, 2.843, 3.915], [2.709, 3.606, 4.347], [10.211, 3.689, 4.974], [1.278, 6.179, 4.88], [7.328, 4.917, 1.306], [7.732, 2.731, 9.622], [10.214, 7.372, 0.016], [1.104, 9.19, 4.315], [0.761, 9.405, 1.541], [5.294, 3.973, 5.52], [2.044, 0.973, 3.435], [9.719, 4.567, 10.299], [2.891, 4.906, 6.82], [4.962, 6.883, 1.391], [3.285, 0.444, 8.72], [5.056, 8.507, 8.608], [7.82, 7.918, 7.59]], "O": [[0.743, 3.311, 7.502], [7.964, 5.809, 5.737], [9.559, 1.064, 3.673], [8.967, 2.807, 1.775], [7.41, 0.659, 2.238], [5.945, 8.845, 2.844], [0.035, 1.596, 9.558], [0.772, 4.565, 2.699], [4.948, 4.567, 0.16], [9.615, 5.954, 7.906], [8.357, 8.598, 1.578], [5.849, 8.616, 6.099], [3.18, 2.629, 1.665], [5.425, 4.657, 2.995], [5.255, 2.382, 8.368], [3.725, 7.046, 5.28], [8.047, 9.143, 4.165], [5.69, 6.218, 7.518], [2.845, 8.463, 9.979], [10.003, 7.255, 3.013], [4.739, 2.062, 3.606], [8.584, 0.174, 8.494], [2.813, 3.162, 8.945], [2.132, 7.585, 7.234], [3.357, 8.871, 2.637], [3.377, 2.217, 6.569], [4.82, 9.759, 0.671], [1.514, 5.365, 9.126], [9.714, 7.797, 5.815], [8.786, 2.375, 7.17], [0.426, 1.129, 5.936]], "Si": [[3.643, 3.68, 5.791], [10.198, 5.926, 9.487], [7.489, 9.378, 2.7], [10.174, 2.708, 6.292], [8.87, 1.717, 8.858], [4.057, 9.464, 9.51], [2.454, 6.472, 6.12], [0.641, 0.596, 4.39], [8.304, 3.841, 0.468], [8.766, 6.809, 6.788], [5.685, 5.325, 1.403], [6.142, 7.821, 7.577], [0.38, 7.618, 4.489], [1.224, 4.494, 4.255], [3.134, 2.319, 3.238], [1.906, 9.599, 2.753], [4.732, 8.495, 1.785], [9.943, 8.108, 1.516], [5.771, 3.319, 4.007], [1.926, 4.208, 8.039], [8.301, 1.838, 2.954], [3.716, 1.963, 8.174]], "Sr": [[5.457, 2.074, 0.583], [3.518, 9.414, 6.249]]}}, "run_times": ["a learned potential's quench at 7 K/ps in LAMMPS, 4 melts to a run, 4 runs (398 to 401 atoms): 4,131 to 4,451 s each on 4 vCPUs (AMD EPYC).", "a learned potential's quench of 6 small cells in LAMMPS (79 atoms): 230 s on 4 vCPUs (AMD EPYC).", "r²SCAN relaxation, 6 runs (77 to 79 atoms): 23 to 55 s each on 16 vCPUs (AMD EPYC, Intel Xeon).", "r²SCAN single point, 6 runs (77 to 79 atoms): 6 to 23 s each on 16 vCPUs (AMD EPYC, Intel Xeon).", "HSE06 single point, 6 runs (77 to 79 atoms): 13 to 22 s each on 16 vCPUs (AMD EPYC, Intel Xeon)."]}